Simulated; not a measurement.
{"formula": "Sr7NbSi2N9", "space_group": "P2_1/m", "property": "orbital make-up of the electronic states", "method": {"name": "r²SCAN, with Löwdin's projections of the states", "program": "our DFT code", "known_error": "In our tests on 61 crystals, our DFT code and VASP agreed within 0.05 eV on a centre and 1 point on a share nine times in ten, but another choice of orbitals often changes a share by 10 to 60% of itself, and typically moves a centre by 0.1 eV, or by 0.3 for an early metal's d and 0.7 for a metal's p."}, "notes": ["Our DFT code projects the states on free atoms' orbitals, made orthogonal by Löwdin's method, and our own script averages over energy, so counts and shares are approximate.", "A shell's centre is the mean energy of the middle 80% of its filled states, over all its element's atoms, and its marks are the means around their 10% and 90% points. Its count includes its share of the bonds, so a formally empty shell has one too.", "What a shell has below the lowest energy that is counted, as in the 2s bands of N, O and F, is left out, so its count can be short.", "Energies are from the valence-band top, and states are counted down to −12 eV. A shell may have gaps between its marks, so its centre is a mean and needn't be a level. Weight in a distant band can pull a mark far out, and the centre too.", "The shares of the highest filled and the lowest empty state are means over any states that are degenerate with them. Those within 0.3 eV can differ, since a flatter band nearby can outweigh that state.", "The rest of the states lies in shells that aren't named, such as most elements' outer s, or in no orbital, as between the atoms. Most metals' empty p shells aren't projected on, so their neighbours' counts and shares take in part of that weight.", "The empty d shell of Sr is projected on for the shares, and not for the counts.", "The d shell of Sr is wide enough to take in part of the neighbours' states, so its weight in the filled states can be too high.", "The remaining notes are on the crystal's structure and ground state.", "The gap in r²SCAN is typically 20 to 30% too narrow, by our tests."], "values": {"filled_shells": {"Nb 4d": {"electrons_per_atom": 3.1, "centre_eV": -2.74, "lower_mark_eV": -3.6, "upper_mark_eV": -1.7}, "Si 3p": {"electrons_per_atom": 1.1, "centre_eV": -3.89, "lower_mark_eV": -4.7, "upper_mark_eV": -2.3}, "N 2p": {"electrons_per_atom": 4.6, "centre_eV": -2.0, "lower_mark_eV": -4.3, "upper_mark_eV": -0.7}}, "shares_within_0.3_eV_of_the_valence_band_top_percent": {"N 2p": 87, "Sr 4d": 8, "the rest": 4}, "shares_within_0.3_eV_of_the_conduction_band_bottom_percent": {"Sr 4d": 66, "Nb 4d": 15, "N 2p": 10, "Si 3p": 1, "the rest": 8}, "shares_of_the_highest_filled_state_percent": {"N 2p": 91, "Sr 4d": 5, "the rest": 4}, "shares_of_the_lowest_empty_state_percent": {"Sr 4d": 68, "Nb 4d": 15, "N 2p": 8, "Si 3p": 1, "the rest": 8}}, "structure": {"cell": {"a": 6.382, "b": 10.314, "c": 9.473, "beta": 90.46}, "sites": [["Sr", "2e", 0.1007, 0.25, 0.205], ["Sr", "4f", 0.0721, 0.5824, 0.1676], ["Sr", "4f", 0.2486, 0.0796, 0.5068], ["Sr", "4f", 0.431, 0.5521, 0.8312], ["Nb", "2e", 0.7163, 0.25, 0.438], ["Si", "2e", 0.3265, 0.25, 0.9334], ["Si", "2e", 0.5402, 0.25, 0.7193], ["N", "2e", 0.2608, 0.25, 0.7461], ["N", "2e", 0.4577, 0.25, 0.3376], ["N", "2e", 0.6067, 0.25, 0.9045], ["N", "4f", 0.1257, 0.605, 0.6521], ["N", "4f", 0.2357, 0.1066, 0.0127], ["N", "4f", 0.3682, 0.616, 0.3709]], "relaxed_in": "r²SCAN", "starting_structure": "a guess, made by putting other elements into another crystal's structure, and relaxing or resizing it with learned potentials"}, "ground_state": {"method": "r²SCAN", "program": "our DFT code", "energy_above_hull_meV_per_atom": 0, "magnetic_order": "none"}, "run_times": {"this_property": ["Our DFT code, r²SCAN single point with density of states, 2 runs (38 atoms, 36 k-points, 324-point k-mesh for the density of states): 84 s to 2.1 min each on 16 vCPUs (AMD EPYC).", "Of these, the runs added for the analysis of the shells (methods run: r²SCAN) used 22 vCPU-minutes.", "Of these, the runs added for the analysis of the band edges (methods run: r²SCAN) used 34 vCPU-minutes.", "A calculation may also rest on runs that weren't added for it."]}}